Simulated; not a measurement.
{"formula": "NaGaF4", "space_group": "Pbcn", "property": "orbital make-up of the electronic states", "method": {"name": "r²SCAN, with Löwdin's projections of the states", "program": "our DFT code", "known_error": "In our tests on 61 crystals, our DFT code and VASP agreed within 0.05 eV on a centre and 1 point on a share nine times in ten, but another choice of orbitals often changes a share by 10 to 60% of itself, and typically moves a centre by 0.1 eV, or by 0.3 for an early metal's d and 0.7 for a metal's p."}, "notes": ["Our DFT code projects the states on free atoms' orbitals, made orthogonal by Löwdin's method, and our own script averages over energy, so counts and shares are approximate.", "A shell's centre is the mean energy of the middle 80% of its filled states, over all its element's atoms, and its marks are the means around their 10% and 90% points. Its count includes its share of the bonds, so a formally empty shell has one too.", "What a shell has below the lowest energy that is counted, as in the 2s bands of N, O and F, is left out, so its count can be short.", "Energies are from the valence-band top, and states are counted down to −12 eV, or −17 for Ga 4s. A shell may have gaps between its marks, so its centre is a mean and needn't be a level. Weight in a distant band can pull a mark far out, and the centre too.", "The shares of the highest filled and the lowest empty state are means over any states that are degenerate with them. Those within 0.3 eV can differ, since a flatter band nearby can outweigh that state.", "The remaining notes are on the crystal's structure and ground state.", "The gap of a halide in r²SCAN is typically 25 to 35% too narrow, by our tests."], "caution": "Some of these results are doubtful; see the notes after them.", "values": {"filled_shells": {"Ga 4s": {"electrons_per_atom": 0.4, "centre_eV": -5.03, "lower_mark_eV": -5.8, "upper_mark_eV": -3.3}, "Ga 4p": {"electrons_per_atom": 0.6, "centre_eV": -2.97, "lower_mark_eV": -4.3, "upper_mark_eV": -1.7}, "F 2p": {"electrons_per_atom": 5.7, "centre_eV": -1.45, "lower_mark_eV": -3.8, "upper_mark_eV": -0.3}}, "shares_within_0.3_eV_of_the_valence_band_top_percent": {"F 2p": 99, "the rest": 1}, "shares_within_0.3_eV_of_the_conduction_band_bottom_percent": {"Ga 4s": 37, "F 2p": 9, "Ga 4p": 1, "the rest": 52}, "shares_of_the_highest_filled_state_percent": {"F 2p": 99, "the rest": 1}, "shares_of_the_lowest_empty_state_percent": {"Ga 4s": 36, "F 2p": 8, "the rest": 56}}, "structure": {"cell": {"a": 4.854, "b": 5.517, "c": 10.967}, "sites": [["Na", "4a", 0, 0, 0], ["Ga", "4c", 0, 0.3433, 0.25], ["F", "8d", 0.1582, 0.3278, 0.1], ["F", "8d", 0.2467, 0.0851, 0.3094]], "relaxed_in": "r²SCAN", "starting_structure": "a guess, made by putting other elements into another crystal's structure, and relaxing or resizing it with learned potentials"}, "ground_state": {"method": "r²SCAN", "program": "our DFT code", "energy_above_hull_meV_per_atom": 0, "magnetic_order": "none"}, "notes_on_the_results": {"notes": ["The rest of the states lies in shells that aren't named, such as most elements' outer s, or in no orbital, as between the atoms. At the conduction-band bottom it is so large that the named shells are a poor description. Most metals' empty p shells aren't projected on, so their neighbours' counts and shares take in part of that weight."]}, "run_times": {"this_property": ["Our DFT code, r²SCAN single point with density of states (24 atoms, 75 k-points, 600-point k-mesh for the density of states): 26 s on 16 vCPUs (Intel Xeon)."]}}